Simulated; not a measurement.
{"formula": "Ba4BiSbO8", "space_group": "Cmmm", "property": "pair of antisites", "of": {"defect": "Bi and Sb on each other's sites", "charge": 0}, "method": {"name": "r²SCAN supercell, relaxed in a fixed cell", "program": "dft", "known_error": "It wasn't checked against measurement; in our tests larger cells changed it by up to 0.52 eV, and may change it by more where the two atoms aren't neighbours or leave their sites."}, "notes": ["Two nearby atoms of unlike elements, from among Ba, Bi and Sb, were exchanged in a supercell of 84 atoms that repeats every 12.2 Å, and all atoms were relaxed in the fixed cell.", "Only the neutral defect was calculated, though in a crystal with a gap a charged one may cost less.", "An element's sites are numbered in the order in which the structure lists them.", "The values leave out spin–orbit coupling.", "The remaining notes are on the crystal's structure and ground state.", "With spin–orbit coupling a gap in r²SCAN is usually too narrow, so it needn't be nearer the real one than the gap without."], "caution": "Some of these results are doubtful; see the notes after them.", "values": {"energy_to_exchange_two_nearby_atoms_eV": 1.18}, "structure": {"cell": {"a": 6.031, "b": 13.495, "c": 6.089}, "sites": [["Ba", "4i", 0, 0.355, 0], ["Ba", "4j", 0, 0.1482, 0.5], ["Bi", "2a", 0, 0, 0], ["Sb", "2c", 0.5, 0, 0.5], ["O", "4i", 0, 0.1721, 0], ["O", "4j", 0, 0.3488, 0.5], ["O", "8o", 0.2647, 0, 0.2723]], "relaxed_in": "r²SCAN", "starting_structure": "a guess, made by putting other elements into another crystal's structure, and relaxing or resizing it with learned potentials"}, "ground_state": {"method": "r²SCAN", "program": "dft", "energy_above_hull_meV_per_atom": 5, "magnetic_order": "none"}, "notes_on_the_results": {"notes": ["Another defect let the crystal relax to a form that is 3 meV per atom lower, so the crystal is unstable at 0 K.", "The cheapest pair is Bi–Sb (4.29 Å), whose exchange takes 1.18 eV.", "The mean distance to the atoms that were nearest to each site goes from 2.31 to 2.02 Å with Sb on Bi's site (6 O, which end at 1.93 to 2.08 Å) and from 2.00 to 2.29 Å with Bi on Sb's site (6 O, which end at 2.15 to 2.45 Å). The distances that shorten by 0.4 Å or more, to under 3.6 Å, are 6 O–O from 3.29 to 2.83 Å.", "The crystal's gap in r²SCAN is 2.12 eV, and the swap leaves no level deep in it, and no free electrons or holes.", "The swap is set against the supercell relaxed without it, which lies 0.09 eV under the undistorted crystal. A learned potential (PET-OMat) gave DFT its first guesses. It finds the crystal itself ready to distort, as DFT does, so it didn't look for other minima, and one may be lower. Also relaxed: Ba1–Bi (3.59 Å), 0.14 eV higher; Ba2–Bi (3.64 Å), 0.61 eV higher. Further pairs were relaxed only with that potential, which puts Ba1–Sb (3.62 Å) and Ba2–Sb (3.62 Å) higher, though it can misrank them.", "The remaining notes are on the crystal's structure and ground state.", "Without spin–orbit coupling, a wide gap in r²SCAN of an oxide of Bi is typically within about 10% of the measured edge of absorption."]}, "run_times": {"this_property": ["The learned potential PET-OMat, relaxations of a supercell with an antisite pair (84 atoms, 5 defect positions): 89 s on 16 vCPUs (AMD EPYC).", "r²SCAN relaxation in a fixed cell, 4 runs (84 atoms, 4 k-points): from 27 s (6 steps) to 39 s (8 steps) on 16 vCPUs (AMD EPYC), summing to 2.1 min.", "r²SCAN single point, 9 runs (84 atoms): from 27 s (4 k-points, spin-polarised) to 44 s (16 k-points) on 16 vCPUs (AMD EPYC), summing to 5.0 min.", "r²SCAN single point, 2 runs (14 atoms): 8 s (24 k-points) and 12 s (96 k-points) on 4 vCPUs (AMD EPYC).", "Together these used 2.3 vCPU-hours.", "Its runs, timed or not, include those on the perfect crystal."]}}